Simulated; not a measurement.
{"reaction": "HfF4 + TiCl4 → HfClF3 + TiCl3F", "what": "Exchange of ligands in the gas: F on Hf changes places with Cl on the Ti of TiCl4.", "about": "One reaction of two uncharged molecules in the gas. The first is a precursor for atomic layer or chemical vapour deposition, a fragment of one or the product of its earlier exchanges, and the other a co-reactant, etchant, by-product or radical that it may meet. Such reactions run where doses overlap, and are only analogues of those on a surface. The reaction was listed by rule, so the same pair may react faster in another way, and its molecules may never have been made. Each is taken as a monomer, though some, such as BH3 and many of Al's, dimerise. Formulas show which atoms are joined, and no multiple bonds.", "method": {"program": "PySCF 2.15.1, in Gaussian basis sets with density fitting. Elements beyond Kr have scalar-relativistic core potentials, and lighter ones no relativity.", "search": "The learned potential OrbMol-v2 searched each molecule's shapes, conformers and spins. It sought the path from random guesses with the bonds half made, and by drawing the free molecules together, and followed each saddle down on both sides. Isomers of one complex are taken to interconvert freely.", "structures": "The lowest few forms of each molecule and the lowest path's saddles were relaxed in ωB97X-D3(BJ), in def2-TZVP with def2-SVP on C and H. So were that path's intermediates, and the reactants' complex and the deepest one where the potential binds them by over 34 kJ/mol, in one whole spin. That functional also gave the harmonic vibrations (by finite differences), the dipoles, the Mayer bond orders and the Hirshfeld charges, whose free atoms are spherical, spin-restricted Hartree–Fock ones.", "energies": "Single points on those structures in def2-TZVPD, with no counterpoise correction. ωB97M-V is the main method, and each molecule has the spin that is lowest in it. Open shells are unrestricted, and so is a singlet saddle, pair's complex or molecule with a partly filled d shell, where ωB97X-D3(BJ) finds that lower. Those states were tested for stability only in that functional, from which the others start. The d⁰ molecules of Cr, Ru and Os were tested too, unless a doubt says otherwise, but are taken as open shells only where all four functionals prefer that by 8 kJ/mol or more, since exact exchange favours it. Other singlet molecules are restricted and untested. r²SCAN has no exact exchange, and usually puts barriers too low. Spin–orbit coupling is left out, but for the levels of free O, OH and halogen atoms, which are from separate first-order PBE0 runs in our DFT code.", "CCSD(T)": "On restricted Hartree–Fock orbitals with a frozen core, in def2-TZVPP, plus MP2's change on going to def2-QZVPP. It isn't extrapolated to a complete basis. Transition metals' outer s and p shells, and the d shells of Ga to Br and In to I, are correlated in these valence bases with no counterpoise correction, which overbinds their saddles and complexes (by up to 26 kJ/mol, or 39%, in a few tests in MP2).", "thermal_terms": "Ideal gases at 1 bar, of rigid rotors with unscaled harmonic vibrations, each in one conformer. The entropy of modes under about 100 cm⁻¹ is damped by Grimme's formula. All the methods share these terms.", "rates": "Transition-state theory from the free reactants over each saddle, with Eckart's tunnelling. That is in series with their meeting, as hard spheres 5 Å across, and with the products' parting, by detailed balance with such a meeting (or for a single product, with its falling apart at kT/h). They're forward rates, in the limit of high pressure, with any complex in a steady state. An error of 10 kJ/mol changes one eightfold at 300 °C. The shared entropies' error can be tenfold too, and isn't in the spread."}, "known_errors": ["Against measurements on small molecules, ωB97M-V missed three of our five marks. Its reaction enthalpies are off by 7 kJ/mol on average (8%) in 27 cases with no transition metal, which passed, and by 20 (24%) in 14 with one, which missed. Its 16 rates of abstraction are off threefold on average, which passed. Its 12 other rates are off twentyfold, and their changes between like cases by 106%, which missed. The worst are its only two of transition metals: Ti(NMe2)4 with NH3 is ten million times too slow, for no known reason, and Fe(CO)4 with H2, which changes spin, 20,000 times too fast. Its 20 activation energies are off by 7 kJ/mol (42%), which missed. In that order CCSD(T), which lacks that Ti case, is off by 6%, 16%, elevenfold, eightfold and 21%. Four more cases have no calculated rate. Nearly all the rates are of silanes and germanes, and none is of Mo, W, Ru, Rh or Ir, nor of an exchange between centres, a silylation, an addition to an oxo or a transfer of O.", "In 47 random cases with a rate, most of them small, a separate search from other random starts gave one over ten times higher in 1 (2%), by 300,000 times, and over ten times lower in 2.", "DFT refines only the potential's lowest saddle for a stage, unless that fails. "], "molecules": {"HfF4": {"spin": "singlet", "reacting_bonds": ["Hf–F 1.90 Å, order 0.98"], "charges_e": ["Hf +1.07"], "dipole_D": 0.01, "symmetry_number": 12}, "TiCl4": {"spin": "singlet", "reacting_bonds": ["Ti–Cl 2.16 Å, order 1.20"], "dipole_D": 0.0, "symmetry_number": 12}, "HfClF3": {"spin": "singlet", "reacting_bonds": ["Hf–Cl 2.34 Å, order 1.08"], "charges_e": ["Hf +0.96"], "dipole_D": 0.05, "symmetry_number": 3}, "TiCl3F": {"spin": "singlet", "reacting_bonds": ["Ti–F 1.73 Å, order 1.03"], "dipole_D": 0.19, "symmetry_number": 3}}, "reaction_enthalpy_at_298_K_kJ_mol": {"ωB97M-V": -5.6, "PW6B95-D3(BJ)": -0.3, "PBE0-D3(BJ)": -2.1, "r²SCAN-D4": -3.5, "CCSD(T)": 5.5, "range": "11.1 kJ/mol, of values near zero", "signs": "differ"}, "of_which_zero_point_kJ_mol": 0.5, "reaction_entropy_at_298_K_J_mol_K": 23.6, "ωB97M-V_reaction_free_energy_at_1_bar_kJ_mol": {"100 °C": -14.4, "200 °C": -16.8, "300 °C": -19.1, "400 °C": -21.5}, "paths": [{"whole_spin": "singlet", "tries": 64, "path": "The lowest found. A lower one may exist.", "stages": [{"no_barrier": "On the potential the free reactants can fall together into an intermediate with both the old and the new bonds with no barrier. ωB97X-D3(BJ) single points at 19 places on that approach, from +0 to -68 kJ/mol over those molecules in their lowest spins, show none over 4 kJ/mol, though one between two of them wouldn't show, and that functional and basis tend to bind more than ωB97M-V does."}, {"no_barrier": "On the potential the free products can fall together into an intermediate with both the old and the new bonds with no barrier. ωB97X-D3(BJ) single points at 15 places on that approach, from +0 to -61 kJ/mol over those molecules in their lowest spins, show none over 4 kJ/mol, though one between two of them wouldn't show, and that functional and basis tend to bind more than ωB97M-V does."}], "lowest_complexes_found": [{"what": "the products' complex", "enthalpy_over_the_free_reactants_at_298_K_kJ_mol": {"ωB97M-V": -60.2, "PW6B95-D3(BJ)": -55.9, "PBE0-D3(BJ)": -48.9, "r²SCAN-D4": -58.3, "range": "11.3 kJ/mol, 20% of their mean size", "signs": "agree"}, "entropy_at_298_K_J_mol_K": -141.6, "parting": ["Hf–F 2.20 Å, order 0.31", "Ti–Cl 4.52 Å, order 0.00"], "forming": ["Hf–Cl 2.33 Å, order 1.12", "Ti–F 1.90 Å, order 0.55"], "other_bonds_between_the_two": ["F–Ti 2.12 Å, order 0.32"], "charge_on_the_first_reactants_atoms_e": -0.01}, {"what": "an intermediate with both the old and the new bonds", "enthalpy_over_the_free_reactants_at_298_K_kJ_mol": {"ωB97M-V": -46.3, "PW6B95-D3(BJ)": -44.0, "PBE0-D3(BJ)": -38.7, "r²SCAN-D4": -43.6, "range": "7.6 kJ/mol, 18% of their mean size", "signs": "agree"}, "entropy_at_298_K_J_mol_K": -142.3, "parting": ["Hf–F 2.20 Å, order 0.30", "Ti–Cl 2.62 Å, order 0.46"], "forming": ["Hf–Cl 2.46 Å, order 0.67", "Ti–F 1.89 Å, order 0.54"], "charge_on_the_first_reactants_atoms_e": -0.07}]}], "rates": {"no_saddle": "The methods enter only by the reaction's free energy, so their agreement says nothing of the rate's error.", "°C": [100, 200, 300, 400], "log10_rate_constant_cm3_per_molecule_and_s": {"ωB97M-V": [-9.7, -9.6, -9.6, -9.6], "PW6B95-D3(BJ)": [-9.7, -9.6, -9.6, -9.6], "PBE0-D3(BJ)": [-9.7, -9.6, -9.6, -9.6], "r²SCAN-D4": [-9.7, -9.6, -9.6, -9.6], "CCSD(T)": [-9.8, -9.7, -9.7, -9.6], "range": [0.1, 0.1, 0.1, 0.0]}, "ωB97M-V_log10_chance_per_collision": [0.0, 0.0, 0.0, 0.0], "ωB97M-V_limited_at_300_°C_by": "the reactants' meeting, so this is only a ceiling, and the need to line up can make the real rate far lower"}, "run_times": ["search over shapes, conformers and spins, with the learned potential OrbMol-v2, 4 runs (5 atoms): 14 to 18 s each on 4 vCPUs (AMD EPYC, Intel Xeon).", "ωB97X-D3(BJ) relaxations and vibrations, and single points in four functionals, in PySCF, 4 runs (5 atoms): 80 to 186 s each on 8 vCPUs (AMD EPYC).", "search for a reaction's path, with the learned potential OrbMol-v2 (10 atoms): 234 s on 16 vCPUs (AMD EPYC).", "ωB97X-D3(BJ) single points along a path, in PySCF, 2 runs (10 atoms): 367 to 481 s each on 16 vCPUs (AMD EPYC).", "ωB97X-D3(BJ) relaxation of a complex, its vibrations, and single points in four functionals, in PySCF, 2 runs (10 atoms): 1,184 to 1,335 s each on 16 vCPUs (AMD EPYC).", "CCSD(T) in a triple-zeta basis, and MP2 in that and a quadruple-zeta one, in PySCF, 4 runs (5 atoms): 209 to 423 s each on 8 vCPUs (AMD EPYC)."]}